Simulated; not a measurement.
{"material": "amorphous Si₅₉Sc₂₄Al₁₇ oxide", "family": "silicate, aluminate and oxynitride glasses", "design": {"Al": 17, "Mg": 0, "Sr": 0, "La": 0, "Y": 0, "Sc": 24, "Ta": 0, "Ti": 0, "nitrogen": 0}, "nominal_atomic_percent": {"Si": 21.11, "Sc": 8.59, "Al": 6.08, "O": 64.22}, "method": "One small cell of this glass, which a learned potential quenched from the melt. r²SCAN in the DFT code relaxed the atoms without spin, in a cell whose volume the potential had set, and HSE06 was run on the result. A gap lies between a cell's highest filled and lowest empty levels at Γ, so tail and defect states count. The formation energy is from the elements' crystals and O₂ and N₂ molecules, with no correction. The quench is many orders of magnitude faster than any real melt's, and the glass has no hydrogen or pores, so a deposited film may be denser or lighter. This composition may crystallise or unmix when it is really melted.", "check_against_measurements": "None of these values has been checked against measurements.", "atoms_in_the_cell": {"Al": 5, "O": 52, "Sc": 7, "Si": 17}, "shows_crystalline_order": false, "formation_energy_ev_per_atom": -3.133, "r2scan_gap_ev": 4.204, "hse06_gap_ev": 5.589, "relaxation": {"converged": true, "steps": 7, "energy_change_ev": -0.147, "largest_force_left_ev_per_angstrom": 0.025}, "structure_from_the_learned_potential": {"cubic_cell_side_angstrom": 10.401, "positions_angstrom": {"Al": [[0.943, 10.256, 8.137], [1.811, 1.952, 9.427], [6.73, 4.584, 9.163], [2.048, 7.15, 0.692], [8.073, 9.856, 8.223]], "O": [[9.264, 5.895, 5.95], [5.044, 8.512, 8.482], [2.059, 6.544, 6.567], [2.819, 3.522, 3.008], [7.673, 8.104, 8.353], [2.341, 5.697, 1.547], [9.809, 9.599, 8.584], [2.62, 6.968, 9.388], [0.652, 2.157, 3.064], [7.897, 0.254, 6.715], [8.342, 0.458, 4.082], [4.328, 9.416, 3.207], [5.593, 7.819, 1.493], [2.727, 1.355, 4.629], [0.503, 7.849, 0.496], [3.69, 4.747, 7.183], [7.139, 4.312, 0.473], [4.825, 5.166, 2.305], [9.822, 0.304, 1.833], [9.025, 8.513, 3.058], [4.892, 0.054, 5.495], [5.971, 4.872, 5.024], [1.368, 3.373, 5.322], [2.916, 5.793, 4.149], [7.243, 0.166, 9.557], [8.433, 6.908, 0.922], [6.995, 3.495, 2.993], [10.237, 6.177, 2.995], [2.814, 3.305, 8.971], [7.339, 2.561, 5.418], [6.157, 6.23, 9.5], [10.272, 6.228, 8.482], [5.977, 6.613, 6.902], [7.305, 10.032, 1.799], [2.189, 0.24, 9.364], [6.449, 1.905, 0.968], [8.078, 4.693, 8.079], [0.996, 1.645, 7.708], [0.813, 2.164, 0.381], [3.683, 8.15, 5.51], [5.525, 3.471, 8.639], [4.02, 2.096, 6.891], [9.732, 1.876, 5.795], [8.966, 2.743, 1.5], [6.104, 8.064, 4.735], [4.986, 2.5, 4.438], [7.631, 6.293, 3.207], [2.019, 9.139, 7.324], [1.009, 8.147, 4.948], [4.972, 10.192, 0.63], [3.104, 8.552, 1.006], [0.173, 4.047, 7.402]], "Sc": [[4.269, 6.007, 5.738], [7.268, 6.487, 5.195], [9.475, 7.673, 9.716], [6.403, 6.085, 1.464], [3.365, 8.95, 9.308], [0.804, 6.194, 4.66], [1.985, 5.48, 8.294]], "Si": [[7.402, 3.077, 1.496], [10.308, 1.849, 1.655], [6.529, 0.347, 0.563], [9.424, 5.271, 7.461], [8.638, 10.026, 2.716], [4.532, 8.969, 1.67], [4.846, 9.039, 4.703], [1.912, 2.596, 3.938], [2.126, 8.125, 6.078], [8.947, 6.986, 2.478], [8.266, 1.227, 5.512], [0.468, 2.691, 6.532], [4.174, 1.489, 5.388], [3.28, 5.069, 2.687], [4.112, 3.353, 7.928], [6.174, 7.385, 8.331], [6.327, 3.384, 4.451]]}}, "structure_relaxed_by_dft": {"cubic_cell_side_angstrom": 10.401, "positions_angstrom": {"Al": [[0.935, 10.249, 8.128], [1.815, 1.929, 9.455], [6.738, 4.588, 9.158], [2.049, 7.154, 0.712], [8.054, 9.835, 8.177]], "O": [[9.276, 5.945, 5.957], [5.032, 8.509, 8.514], [2.156, 6.588, 6.582], [2.757, 3.501, 2.977], [7.653, 8.079, 8.297], [2.3, 5.718, 1.59], [9.794, 9.585, 8.532], [2.636, 6.939, 9.401], [0.633, 2.066, 3.081], [7.83, 0.245, 6.674], [8.355, 0.505, 4.059], [4.352, 9.411, 3.204], [5.612, 7.79, 1.537], [2.742, 1.32, 4.61], [0.54, 7.896, 0.438], [3.644, 4.691, 7.187], [7.158, 4.305, 0.465], [4.786, 5.15, 2.302], [9.79, 0.271, 1.785], [9.011, 8.517, 3.101], [4.942, 0.101, 5.47], [5.997, 4.92, 5.024], [1.361, 3.307, 5.311], [2.904, 5.744, 4.177], [7.276, 0.103, 9.57], [8.445, 6.942, 0.938], [6.931, 3.492, 2.965], [10.228, 6.216, 3.015], [2.855, 3.261, 9.032], [7.306, 2.569, 5.392], [6.141, 6.226, 9.491], [10.319, 6.246, 8.47], [5.919, 6.619, 6.891], [7.281, 10.018, 1.823], [2.163, 0.215, 9.376], [6.458, 1.891, 0.918], [8.099, 4.751, 8.087], [0.992, 1.655, 7.722], [0.788, 2.159, 0.389], [3.755, 8.163, 5.498], [5.547, 3.467, 8.591], [3.978, 2.056, 6.922], [9.691, 1.88, 5.852], [8.956, 2.728, 1.558], [6.221, 8.19, 4.747], [4.917, 2.612, 4.499], [7.624, 6.284, 3.223], [2.044, 9.172, 7.292], [1.088, 8.147, 4.919], [4.993, 10.161, 0.621], [3.148, 8.527, 0.986], [0.189, 4.073, 7.375]], "Sc": [[4.251, 5.958, 5.774], [7.281, 6.559, 5.209], [9.479, 7.692, 9.728], [6.37, 6.06, 1.49], [3.361, 8.928, 9.314], [0.805, 6.214, 4.646], [1.977, 5.523, 8.279]], "Si": [[7.39, 3.065, 1.481], [10.285, 1.812, 1.661], [6.546, 0.322, 0.559], [9.444, 5.301, 7.456], [8.624, 10.026, 2.721], [4.564, 8.949, 1.669], [4.907, 9.076, 4.694], [1.899, 2.545, 3.927], [2.195, 8.15, 6.056], [8.92, 7.0, 2.496], [8.235, 1.24, 5.499], [0.456, 2.692, 6.539], [4.163, 1.509, 5.397], [3.248, 5.049, 2.701], [4.108, 3.322, 7.949], [6.157, 7.377, 8.323], [6.308, 3.427, 4.443]]}}, "run_times": ["a learned potential's quench at 7 K/ps in LAMMPS, 4 melts to a run, 4 runs (397 to 402 atoms): 3,266 to 3,349 s each on 4 vCPUs (Intel Xeon).", "a learned potential's quench of 6 small cells in LAMMPS (81 atoms): 194 s on 4 vCPUs (Intel Xeon).", "r²SCAN relaxation, 6 runs (81 atoms): 32 to 73 s each on 16 vCPUs (AMD EPYC, Intel Xeon).", "r²SCAN single point, 6 runs (81 atoms): 5 to 10 s each on 16 vCPUs (AMD EPYC).", "HSE06 single point, 6 runs (81 atoms): 13 to 34 s each on 16 vCPUs (AMD EPYC, Intel Xeon)."]}